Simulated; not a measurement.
{"material": "I4₁/amd TbAsO₄(100) on C2/m As₂Te₃(001)", "family": "junctions of semiconductors and insulators", "design": {"substrate": "As2Te3", "film": "TbAsO4", "fit": 1}, "method": "One abrupt interface between two stoichiometric slabs in vacuum, at 0 K, with the film strained to the substrate. Indices are on the axes of each space group's standard setting. Each crystal was relaxed beforehand in r²SCAN+rVV10 in VASP. The learned potential PET-MAD ranked its faces and endings, and with D3 chose the arrangement, and but for magnetic metals and some other magnets set the film's thinning and inner displacements and each slab's far face, which DFT holds as they are. r²SCAN+rVV10 in our DFT code (PAW, 480 eV, dipole correction) relaxed up to 6 Å on each side of the interface, and the same atoms of each slab alone, for up to three pairs of endings. The values are those of the pair with the highest work of separation less the cost of its two cuts, which is the potential's less what the bare slabs gain in DFT. Band edges are those of the unstrained bulk crystals in HSE06, plus any spin–orbit shift from r²SCAN in VASP, lined up by the atoms' potentials in each slab's middle, and followed to the interface along any field there.", "check_against_measurements": {"summary": "The valence offsets were compared with published measurements on 103 pairs, whatever face was measured, and the conduction offsets on 40, many of them derived from measured gaps. They were 0.91 and 0.93 eV off (root mean square). Half of the valence offsets were within 0.38 eV, but 19 missed by over 1 eV, and the worst by 3.9 eV. Sorted afterwards, those with a face that is said to be made neutral by a partly filled plane, or with a warning of a field, did no better than predicting no change, and those with a gap of over 6 eV were about 1.2 eV off. The work and the dipole are unchecked. About a fifth of the library was added after this comparison: most of its magnets, ordered alloys and semimetals, every crystal of over 24 atoms, and those with Pr, Nd or a noble gas.", "properties": {"valence offset": {"bar": "missed, with a mean error in a change of 0.92 eV, against a bar of 0.35 and 1.76 for predicting no change", "least_change_taken_as_resolved": "0.95 eV"}, "conduction offset": {"bar": "missed, with a mean error in a change of 0.70 eV, against a bar of 0.35 and 1.42 for predicting no change", "least_change_taken_as_resolved": "0.95 eV"}}}, "known_limit": "Where our DFT code holds a lanthanide's 4f shell in the core, it uses pslibrary's PAW files with an added f projector. That projector was set by agreement with VASP, so a repeat in VASP isn't wholly independent. Our DFT code often warns that a k-mesh, which is shifted off Γ, lacks the crystal's symmetry. For 107 bulk crystals with that warning, the HSE06 gaps were within 0.1 eV of VASP's. Its effect on the slabs is untested.", "warnings": ["Spin–orbit coupling may close or invert As₂Te₃'s gap, which these edges don't allow for, so they may be out by a few tenths of an eV.", "The 4f electrons of Tb are held in the core, as for a trivalent atom, by pslibrary's PAW files with an added f projector that was set by agreement with VASP.", "Nothing tests how far the two crystals would react in time, or whether this interface could be grown. Other faces, endings or oxygen contents can give very different values."], "substrate": {"formula": "As2Te3", "space_group": "C2/m", "lattice_lengths_A": [14.653, 4.022, 10.022], "face": "(001)", "cells_in_the_ending": 1, "outer_planes_before_relaxing": "As, Te at 1.0 Å, Te at 1.5 Å, As at 3.0 Å", "on_the_relaxed_bare_face": "each element's outermost atom lies at a depth of 0.0 Å for As and 0.8 Å for Te", "hse06_gap_eV": 0.67, "r2scan_rvv10_gap_without_spin_orbit_coupling_eV": 0.57, "spin_orbit_coupling_included": true, "bare_ionisation_energy_eV": 4.89, "bare_electron_affinity_eV": 4.23}, "film": {"formula": "TbAsO4", "space_group": "I4_1/amd", "lattice_lengths_A": [7.066, 7.066, 6.319], "face": "(100)", "cells_in_the_ending": 1, "outer_planes_before_relaxing": "O₂, Tb₂As₂O₄ at 1.3 Å, O₂ at 2.6 Å", "on_the_relaxed_bare_face": "each element's outermost atom lies at a depth of 0.0 Å for O, 1.2 Å for As and 1.4 Å for Tb", "note": "The lattice lengths are the unstrained crystal's, and the bare levels the strained film's.", "hse06_gap_eV": 6.0, "r2scan_rvv10_gap_without_spin_orbit_coupling_eV": 4.71, "spin_orbit_coupling_included": true, "bare_ionisation_energy_eV": 9.14, "bare_electron_affinity_eV": 3.14}, "fit": "2 cells of TbAsO₄(100) on 3 of As₂Te₃(001), with [011] along [1-30], in 88.4 Å² and 234 atoms; the film is strained by +3.7% and −4.5% in the plane and +1.3% along its normal", "values": {"valence_offset_eV": -4.06, "conduction_offset_eV": 1.28, "work_of_separation_J_per_m2": 0.28, "shortest_distance_across_A": 2.95, "interface_dipole_eV": 0.19, "alignment": "straddling (type I), with the lower conduction edge in As₂Te₃ and the higher valence edge in As₂Te₃"}, "standard_errors": {}, "definitions": {"valence_offset_eV": "The film's valence edge less the substrate's.", "conduction_offset_eV": "The film's conduction edge less the substrate's.", "work_of_separation_J_per_m2": "The energy to part the interface into two relaxed slabs, with the film still strained.", "shortest_distance_across_A": "The shortest distance between an atom of the substrate and one of the film.", "interface_dipole_eV": "How far joining raises the film's levels against the substrate's, from where a common vacuum level puts them."}, "search": ["the learned potential PET-MAD, with D3's dispersion, relaxed 32 placings, and has a work of separation of 0.31 J/m² for this one", "As₂Te₃ ends, before relaxing and in one cell of its face, in As, Te at 1.0 Å, Te at 1.5 Å, As at 3.0 Å", "TbAsO₄ ends, before relaxing and in one cell of its face, in O₂, Tb₂As₂O₄ at 1.3 Å, O₂ at 2.6 Å", "the potential has no spin, and was given Y in place of Tb"], "other_endings": [], "bonding": "shortest distance across 2.95 Å (O–As, the film's atom first); contacts within 1.17 times their covalent radii and 0.7 Å of both atoms' shortest: none", "structure": {"cell_A": [[-6.032, -7.327, 0.0], [6.032, -7.327, 0.0], [0.0, 0.0, 64.8]], "symbols": "As Te Te As Te Te As Te Te As As Te Te As Te Te As Te Te As As Te Te As Te Te As Te Te As As Te Te As Te Te As Te Te As As Te Te As Te Te As Te Te As As Te Te As Te Te As Te Te As As Te Te As Te Te As Te Te As As Te Te As Te Te As Te Te As As Te Te As Te Te As Te Te As O O Tb Tb As As O O O O O O O O Tb Tb As As O O O O O O O O Tb Tb As As O O O O O O O O Tb Tb As As O O O O O O O O Tb Tb As As O O O O O O O O Tb Tb As As O O O O O O O O Tb Tb As As O O O O O O O O Tb Tb As As O O O O O O O O Tb Tb As As O O O O O O O O Tb Tb As As O O O O O O O O Tb Tb As As O O O O O O O O Tb Tb As As O O O O O O", "substrate_atoms": 90, "positions_from_the_learned_potential_A": [[0.01, -0.35, 6.9], [-2.01, -5.22, 7.74], [4.04, -8.75, 8.33], [-0.0, -6.03, 9.71], [0.0, -3.52, 10.81], [-2.01, -7.03, 11.46], [-2.01, -4.5, 12.56], [4.02, -9.21, 14.02], [0.0, -5.41, 14.49], [0.0, -2.97, 15.52], [-2.01, -6.78, 16.77], [-2.01, -4.35, 17.8], [4.02, -7.87, 18.27], [0.0, -5.25, 19.73], [0.0, -2.72, 20.82], [-2.01, -6.23, 21.47], [-2.01, -3.69, 22.55], [4.02, -8.4, 24.01], [0.0, -4.6, 24.48], [0.0, -2.16, 25.51], [-2.01, -5.97, 26.76], [-2.01, -3.54, 27.79], [0.0, -7.06, 28.26], [0.0, -4.44, 29.72], [0.04, -1.93, 30.79], [-2.02, -5.44, 31.45], [-2.0, -2.95, 32.58], [4.05, -7.53, 33.92], [-0.04, -3.79, 34.44], [-0.04, -1.36, 35.4], [-2.0, -7.68, 6.9], [2.01, -5.22, 7.74], [-4.01, -8.75, 8.33], [4.02, -6.03, 9.71], [-2.01, -10.85, 10.81], [2.01, -7.03, 11.46], [2.01, -4.5, 12.56], [-4.02, -9.21, 14.02], [4.02, -5.41, 14.49], [-2.01, -10.3, 15.52], [2.01, -6.78, 16.77], [2.01, -4.35, 17.8], [-4.02, -7.87, 18.27], [4.02, -5.25, 19.73], [-2.01, -10.05, 20.82], [2.01, -6.23, 21.47], [2.01, -3.69, 22.55], [-4.02, -8.4, 24.01], [-2.01, -11.92, 24.48], [-2.01, -9.49, 25.51], [2.01, -5.97, 26.76], [2.01, -3.54, 27.79], [4.02, -7.06, 28.26], [-2.01, -11.77, 29.72], [-2.0, -9.25, 30.83], [2.01, -5.43, 31.45], [1.99, -2.92, 32.58], [-4.08, -7.55, 33.98], [-2.02, -11.04, 34.65], [-2.0, -8.55, 35.38], [2.03, -7.68, 6.9], [0.0, -12.55, 7.74], [0.01, -8.75, 8.33], [-4.03, -6.03, 9.71], [2.01, -10.85, 10.81], [-0.0, -14.36, 11.46], [-0.0, -11.83, 12.56], [-0.0, -9.21, 14.02], [-4.02, -5.41, 14.49], [2.01, -10.3, 15.52], [-0.0, -14.11, 16.77], [0.0, -11.68, 17.8], [0.0, -7.87, 18.27], [-4.02, -5.25, 19.73], [2.01, -10.05, 20.82], [0.0, -13.55, 21.47], [-0.0, -11.02, 22.55], [-0.0, -8.4, 24.01], [2.01, -11.92, 24.48], [2.01, -9.49, 25.51], [-0.0, -13.3, 26.76], [0.0, -10.87, 27.79], [-4.02, -7.06, 28.26], [2.01, -11.77, 29.72], [1.96, -9.25, 30.8], [0.0, -12.77, 31.44], [0.01, -10.24, 32.57], [0.02, -7.56, 33.91], [2.07, -11.06, 34.51], [2.04, -8.59, 35.36], [3.25, -10.33, 57.9], [4.07, -6.67, 57.9], [-0.16, -6.67, 56.55], [1.45, -10.33, 56.54], [-1.62, -10.33, 56.71], [2.91, -6.67, 56.71], [-0.51, -9.04, 56.72], [1.8, -7.96, 56.72], [-0.51, -11.62, 56.72], [-4.23, -5.38, 56.71], [3.9, -6.67, 55.31], [3.43, -10.33, 55.31], [0.33, -6.67, 54.35], [0.96, -10.33, 54.35], [2.92, -10.33, 53.07], [-1.62, -6.67, 53.07], [1.42, -6.67, 53.05], [-0.12, -10.33, 53.05], [-3.57, -5.35, 53.05], [-1.16, -11.65, 53.05], [2.46, -7.99, 53.05], [-1.16, -9.01, 53.05], [0.96, -10.33, 51.77], [0.34, -6.67, 51.77], [3.35, -10.33, 50.79], [3.98, -6.67, 50.79], [-0.11, -14.0, 49.49], [1.41, -10.33, 49.49], [-1.6, -10.33, 49.49], [2.9, -6.67, 49.49], [-0.54, -9.03, 49.49], [1.83, -7.97, 49.49], [-0.53, -11.63, 49.49], [-4.2, -5.37, 49.49], [3.98, -6.67, 48.19], [3.35, -10.33, 48.19], [0.34, -14.0, 47.21], [0.96, -10.33, 47.21], [2.91, -10.33, 45.91], [-1.61, -6.67, 45.91], [1.41, -6.67, 45.91], [-0.11, -10.33, 45.91], [-3.55, -5.37, 45.91], [-1.18, -11.63, 45.91], [2.48, -7.97, 45.91], [-1.18, -9.03, 45.91], [0.96, -10.33, 44.61], [0.34, -6.67, 44.61], [3.35, -10.33, 43.63], [3.98, -6.67, 43.63], [-0.09, -13.99, 42.35], [1.4, -10.33, 42.36], [-1.6, -10.33, 42.35], [2.9, -6.67, 42.35], [-0.56, -9.01, 42.33], [1.85, -7.99, 42.33], [-0.56, -11.65, 42.34], [-4.18, -5.35, 42.34], [3.98, -6.66, 41.05], [3.36, -10.33, 41.04], [0.41, -14.0, 40.07], [0.9, -10.35, 40.09], [2.86, -10.34, 38.87], [-1.57, -6.68, 38.86], [1.39, -6.68, 38.68], [-0.12, -10.34, 38.73], [-3.52, -5.37, 38.67], [-1.22, -11.63, 38.72], [2.5, -7.97, 38.69], [-1.21, -9.04, 38.74], [1.02, -10.32, 37.5], [0.23, -13.93, 37.48], [-2.78, -10.33, 57.9], [-1.96, -6.67, 57.9], [-0.16, -14.0, 56.55], [1.45, -3.0, 56.54], [-1.62, -3.01, 56.71], [-3.12, -6.67, 56.71], [-0.51, -1.72, 56.72], [-4.23, -7.96, 56.72], [-0.51, -4.29, 56.72], [1.81, -5.38, 56.71], [-2.13, -6.67, 55.31], [-2.6, -10.33, 55.31], [0.33, -14.0, 54.35], [0.96, -3.0, 54.35], [-3.11, -10.33, 53.07], [4.41, -6.67, 53.07], [-4.62, -6.67, 53.05], [-0.12, -3.01, 53.05], [2.46, -5.35, 53.05], [-1.16, -4.32, 53.05], [-3.57, -7.99, 53.05], [-1.16, -1.69, 53.05], [0.96, -3.01, 51.77], [0.34, -13.99, 51.77], [-2.68, -10.33, 50.79], [-2.05, -6.67, 50.79], [-0.11, -6.67, 49.49], [1.41, -3.0, 49.49], [-1.6, -3.01, 49.49], [-3.13, -6.67, 49.49], [-0.54, -1.7, 49.49], [-4.2, -7.97, 49.49], [-0.53, -4.31, 49.49], [1.84, -5.37, 49.49], [-2.05, -6.67, 48.19], [-2.68, -10.33, 48.19], [0.34, -6.67, 47.21], [0.96, -3.0, 47.21], [-3.12, -10.33, 45.91], [4.42, -6.67, 45.91], [-4.62, -6.67, 45.91], [-0.11, -3.0, 45.91], [2.48, -5.37, 45.91], [-1.18, -4.3, 45.91], [-3.55, -7.97, 45.91], [-1.18, -1.7, 45.91], [0.96, -3.01, 44.61], [0.34, -13.99, 44.61], [-2.68, -10.33, 43.63], [-2.05, -6.67, 43.63], [-0.1, -6.67, 42.35], [1.4, -3.0, 42.36], [-1.6, -3.01, 42.35], [-3.13, -6.67, 42.35], [-0.56, -1.69, 42.34], [-4.18, -7.99, 42.34], [-0.56, -4.32, 42.34], [1.85, -5.35, 42.34], [-2.06, -6.67, 41.04], [-2.69, -10.34, 41.05], [0.4, -6.65, 40.07], [0.89, -3.01, 40.08], [-3.17, -10.34, 38.87], [4.46, -6.67, 38.87], [-4.64, -6.65, 38.68], [-0.1, -3.01, 38.69], [2.5, -5.39, 38.65], [-1.21, -4.3, 38.66], [-3.55, -7.96, 38.64], [-1.2, -1.72, 38.65], [1.06, -3.01, 37.49], [0.24, -6.7, 37.47]], "relaxed_positions_A": [[0.01, -0.35, 6.9], [-2.01, -5.22, 7.74], [4.04, -8.75, 8.33], [-0.0, -6.03, 9.71], [0.0, -3.52, 10.81], [-2.01, -7.03, 11.46], [-2.01, -4.5, 12.56], [4.02, -9.21, 14.02], [0.0, -5.41, 14.49], [0.0, -2.97, 15.52], [-2.01, -6.78, 16.77], [-2.01, -4.35, 17.8], [4.02, -7.87, 18.27], [0.0, -5.25, 19.73], [0.0, -2.72, 20.82], [-2.01, -6.23, 21.47], [-2.01, -3.69, 22.55], [4.02, -8.4, 24.01], [0.0, -4.6, 24.48], [0.0, -2.16, 25.51], [-2.01, -5.97, 26.76], [-2.01, -3.54, 27.79], [0.0, -7.06, 28.26], [0.0, -4.44, 29.72], [0.06, -1.94, 30.84], [-2.02, -5.46, 31.45], [-2.0, -3.03, 32.63], [4.04, -7.56, 33.78], [-0.04, -3.8, 34.45], [-0.05, -1.31, 35.3], [-2.0, -7.68, 6.9], [2.01, -5.22, 7.74], [-4.01, -8.75, 8.33], [4.02, -6.03, 9.71], [-2.01, -10.85, 10.81], [2.01, -7.03, 11.46], [2.01, -4.5, 12.56], [-4.02, -9.21, 14.02], [4.02, -5.41, 14.49], [-2.01, -10.3, 15.52], [2.01, -6.78, 16.77], [2.01, -4.35, 17.8], [-4.02, -7.87, 18.27], [4.02, -5.25, 19.73], [-2.01, -10.05, 20.82], [2.01, -6.23, 21.47], [2.01, -3.69, 22.55], [-4.02, -8.4, 24.01], [-2.01, -11.92, 24.48], [-2.01, -9.49, 25.51], [2.01, -5.97, 26.76], [2.01, -3.54, 27.79], [4.02, -7.06, 28.26], [-2.01, -11.77, 29.72], [-2.0, -9.27, 30.88], [2.02, -5.44, 31.44], [1.98, -2.96, 32.59], [-4.09, -7.55, 33.84], [-2.05, -10.94, 34.85], [-2.02, -8.43, 35.36], [2.03, -7.68, 6.9], [0.0, -12.55, 7.74], [0.01, -8.75, 8.33], [-4.03, -6.03, 9.71], [2.01, -10.85, 10.81], [-0.0, -14.36, 11.46], [0.0, -11.83, 12.56], [0.0, -9.21, 14.02], [-4.02, -5.41, 14.49], [2.01, -10.3, 15.52], [0.0, -14.11, 16.77], [0.0, -11.68, 17.8], [0.0, -7.87, 18.27], [-4.02, -5.25, 19.73], [2.01, -10.05, 20.82], [0.0, -13.55, 21.47], [0.0, -11.02, 22.55], [0.0, -8.4, 24.01], [2.01, -11.92, 24.48], [2.01, -9.49, 25.51], [0.0, -13.3, 26.76], [0.0, -10.87, 27.79], [-4.02, -7.06, 28.26], [2.01, -11.77, 29.72], [1.94, -9.27, 30.85], [-0.0, -12.76, 31.43], [0.01, -10.25, 32.55], [0.03, -7.55, 33.8], [2.09, -11.06, 34.53], [2.05, -8.56, 35.28], [3.26, -10.34, 57.86], [4.08, -6.67, 57.86], [-0.15, -6.68, 56.51], [1.46, -10.34, 56.5], [-1.61, -10.34, 56.67], [2.92, -6.68, 56.67], [-0.51, -9.05, 56.68], [1.81, -7.97, 56.68], [-0.5, -11.63, 56.68], [-4.22, -5.39, 56.67], [3.9, -6.68, 55.27], [3.43, -10.34, 55.27], [0.34, -6.68, 54.31], [0.97, -10.34, 54.31], [2.92, -10.34, 53.03], [-1.62, -6.67, 53.03], [1.42, -6.68, 53.01], [-0.11, -10.34, 53.01], [-3.57, -5.36, 53.01], [-1.16, -11.66, 53.01], [2.46, -7.99, 53.01], [-1.16, -9.02, 53.01], [0.97, -10.34, 51.73], [0.34, -6.67, 51.73], [3.36, -10.34, 50.75], [3.98, -6.68, 50.75], [-0.1, -14.0, 49.45], [1.41, -10.34, 49.45], [-1.6, -10.34, 49.45], [2.91, -6.68, 49.45], [-0.53, -9.04, 49.45], [1.84, -7.98, 49.45], [-0.53, -11.64, 49.45], [-4.19, -5.37, 49.45], [3.98, -6.68, 48.15], [3.35, -10.34, 48.15], [0.34, -14.0, 47.17], [0.97, -10.34, 47.17], [2.91, -10.34, 45.87], [-1.61, -6.68, 45.87], [1.41, -6.68, 45.87], [-0.11, -10.34, 45.87], [-3.55, -5.37, 45.87], [-1.18, -11.64, 45.87], [2.48, -7.98, 45.87], [-1.18, -9.04, 45.87], [0.97, -10.34, 44.57], [0.34, -6.67, 44.57], [3.36, -10.34, 43.59], [3.98, -6.68, 43.59], [-0.09, -14.0, 42.29], [1.4, -10.34, 42.29], [-1.61, -10.34, 42.3], [2.91, -6.68, 42.3], [-0.56, -9.02, 42.3], [1.86, -7.99, 42.3], [-0.56, -11.66, 42.3], [-4.17, -5.36, 42.3], [3.98, -6.67, 41.01], [3.36, -10.34, 41.0], [0.41, -14.01, 40.03], [0.91, -10.35, 40.06], [2.87, -10.34, 38.78], [-1.58, -6.7, 38.76], [1.4, -6.68, 38.64], [-0.11, -10.35, 38.69], [-3.52, -5.38, 38.64], [-1.2, -11.64, 38.72], [2.5, -7.97, 38.67], [-1.21, -9.05, 38.71], [1.01, -10.34, 37.47], [0.25, -13.93, 37.44], [-2.78, -10.34, 57.86], [-1.96, -6.67, 57.86], [-0.15, -14.0, 56.51], [1.46, -3.01, 56.5], [-1.61, -3.01, 56.67], [-3.12, -6.68, 56.67], [-0.51, -1.72, 56.68], [-4.23, -7.97, 56.68], [-0.5, -4.3, 56.68], [1.81, -5.39, 56.67], [-2.13, -6.68, 55.27], [-2.6, -10.34, 55.27], [0.34, -14.0, 54.31], [0.97, -3.01, 54.31], [-3.11, -10.34, 53.03], [4.41, -6.67, 53.03], [-4.61, -6.68, 53.01], [-0.11, -3.01, 53.01], [2.46, -5.36, 53.01], [-1.16, -4.33, 53.01], [-3.57, -7.99, 53.01], [-1.16, -1.69, 53.01], [0.97, -3.01, 51.73], [0.34, -14.0, 51.73], [-2.68, -10.34, 50.75], [-2.05, -6.68, 50.75], [-0.1, -6.68, 49.45], [1.41, -3.01, 49.45], [-1.6, -3.01, 49.45], [-3.12, -6.68, 49.45], [-0.53, -1.71, 49.45], [-4.2, -7.98, 49.45], [-0.53, -4.31, 49.45], [1.84, -5.37, 49.45], [-2.05, -6.68, 48.15], [-2.68, -10.34, 48.15], [0.34, -6.68, 47.17], [0.97, -3.01, 47.17], [-3.12, -10.34, 45.87], [4.43, -6.68, 45.87], [-4.62, -6.68, 45.87], [-0.11, -3.01, 45.87], [2.48, -5.37, 45.87], [-1.18, -4.31, 45.87], [-3.55, -7.98, 45.87], [-1.18, -1.71, 45.87], [0.97, -3.01, 44.57], [0.34, -14.0, 44.57], [-2.68, -10.34, 43.59], [-2.05, -6.68, 43.59], [-0.09, -6.68, 42.28], [1.4, -3.01, 42.29], [-1.6, -3.01, 42.3], [-3.12, -6.68, 42.3], [-0.56, -1.69, 42.3], [-4.17, -8.0, 42.31], [-0.56, -4.33, 42.3], [1.86, -5.36, 42.3], [-2.05, -6.68, 40.99], [-2.69, -10.34, 41.0], [0.4, -6.66, 40.02], [0.89, -3.02, 40.03], [-3.16, -10.35, 38.76], [4.46, -6.67, 38.79], [-4.64, -6.66, 38.64], [-0.1, -3.02, 38.65], [2.5, -5.39, 38.61], [-1.2, -4.31, 38.62], [-3.56, -7.97, 38.62], [-1.2, -1.72, 38.63], [1.04, -3.02, 37.44], [0.26, -6.7, 37.42]], "largest_force_eV_per_A": 0.05}, "run_times": ["structure search with the learned potential PET-MAD and D3 (234 atoms): 692 s on 16 vCPUs (AMD EPYC).", "r²SCAN+rVV10 potentials and edges of a bulk crystal in our DFT code, 2 runs (10 to 12 atoms): 6 to 10 s each on 16 vCPUs (AMD EPYC).", "HSE06 band edges of a bulk crystal in our DFT code (10 atoms): 19 s on 16 vCPUs (AMD EPYC).", "HSE06 band edges of a bulk crystal in our DFT code (12 atoms): 72 s on 16 vCPUs (AMD EPYC).", "r²SCAN+rVV10 relaxation of a slab in our DFT code, 3 runs (90 to 234 atoms): 221 to 3,670 s each on 16 vCPUs (Intel Xeon).", "r²SCAN+rVV10 single point of a slab in our DFT code, 3 runs (90 to 234 atoms): 55 to 541 s each on 16 vCPUs (Intel Xeon)."]}